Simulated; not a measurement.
{"film": "amorphous In–Ga–Zn oxide (In:Ga:Zn = 2:1:2)", "defect": "an oxygen vacancy", "series": "Oxygen vacancies in amorphous In–Ga–Zn oxide (In:Ga:Zn = 2:1:2), from site to site", "method": "Plane-wave PAW DFT in our DFT code, at the one k-point (¼, ¼, ¼) and at the film's own fixed lattice. r²SCAN found the structures, with the middle of a smooth cutoff at 330 eV in the searches and then at 540 eV. HSE06, DD-PBE0 and HISS are single points at those structures, at 510 eV. DD-PBE0 has 1/ε∞ = 0.265 of exact exchange, by the film's calculated ε∞, and HISS is a double range-separated hybrid. An even number of electrons was relaxed without spin, and then tested for a lower magnetic state in r²SCAN, but in the hybrids only at saddles with a narrow gap. \"HSE06, relaxed\" is no single point, but has each structure converged again in HSE06. At each charge DFT relaxed starting structures about the site, and for a full shell that stayed there a learned potential proposed more. The lowest form at the site was taken, which needn't be the lowest in the cell. Where hops were searched, it then settled, step by step, into any lower minimum that it reaches with its electrons kept, either over less than 0.2 eV or, if that minimum is no hop away, by a way no higher than its lowest hop. Values are for the settled form unless they say otherwise. A vacancy lies at that O site of the perfect film which is left over when all O are matched to those by the least movement, so it can move while trapped electrons stay on some of the same metals. An ionised one often settles at another site, and its main level then includes that move. Annealing, which wasn't done, would let an ionised one find lower sites and the glass close up further about it, and so raise its levels. A hop moves an O or H by over 1.5 Å to another site, or changes what an H is bonded to. It keeps any trapped electrons at every minimum and saddle on its way, and in r²SCAN has a barrier back of at least 0.15 eV. Its barrier is r²SCAN's highest saddle over the start, with no zero-point energy or correction for images. Where it has several, those within 0.1 eV of that one were tested too, and some lower ones, as where its prefactor is large. Its rate adds the waiting time over any of them that lengthens the wait by a quarter or more in some method. An untested one may still be the slowest. A rate is along that one way, and counts no time in any minimum but the start. A hop's end may fall further. A single hop may be undone, so these aren't the activation energies of diffusion. Climbing-image nudged elastic bands (NEBs) ran towards the likeliest neighbouring minima. A saddle was sought at each hump, and any that converged was relaxed down both sides, until saddles, or NEBs with no hump, joined the two ends, or a few rounds had run. The lowest hops found are given, with each sort of end in turn. Rates are from harmonic transition-state theory with quantum modes and no thermal expansion, times Skodje and Truhlar's tunnelling factor for a parabolic barrier. A prefactor is one saddle's rate divided by exp(−barrier/kT), so it includes the zero-point energy, which the barrier leaves out. Every method's rate has r²SCAN's prefactor, in which any other mode within 15 cm⁻¹ of zero counts as 15. The modes are the whole cell's, at the lower cutoff. Structures and charges are r²SCAN's. In, Ga and Zn count as bonded to O within 2.65, 2.35 and 2.5 Å, and to H within 2.45, 2.2 and 2.25. A bond to O is broken or made if it passes that by 0.15 Å on both sides. Coordinates are in Å from the O, the vacant site, the H or the middle of two H.", "film's_making": "The film is modelled by 7 cubic, periodic and stoichiometric cells of 161 atoms, with no surface and no hydrogen of their own. A learned potential cooled each from a melt, at 10 K/ps from 1,900 to 700 K, at no pressure. 1 more of this film's cells was dropped for beginning to crystallise. r²SCAN relaxed the cells to zero pressure, though a cube keeps a shear stress of about 1 GPa, and aged them: it put a vacancy (neutral, and +2) or a proton at each O, or a hydride beside each metal atom, relaxed, undid that and relaxed again, and kept any form that was over 0.04 eV lower with no O–O or metal–metal bond. A wider search can still find lower ones. A sputtered or ALD film isn't made so, and its structure may differ.", "known_errors": "At 34 sites r²SCAN's search was repeated with twice the effort and another seed. Of their 50 lowest barriers, 37 stayed within 0.05 eV. The rest moved by a median of 24%, and three several-fold, mostly as the defect began in another form. At the full cutoff and with opposite finite differences, 12 hops' r²SCAN prefactors moved by 0.08 of a decade (root mean square; 20%), but the harmonic approximation itself wasn't tested. Converged again in cells eight times as large, in r²SCAN at the lower cutoff, 61 barriers moved by 0.10 eV (root mean square; 12% of their mean), and most where the defect rearranges the film widely. Nine more had saddles whose filled level lay over r²SCAN's conduction edge or within 0.3 eV of it, and at least four of those ionised. Even with their electrons kept at the defect, the nine fell by 25% on average (17% in HSE06 at those structures), and two by over 75%. At the same structures, 31 r²SCAN barriers differed in VASP by 0.05 eV (root mean square; 6%). Against the RPA at the same structures, 36 barriers of defects with H were on average 12% lower in r²SCAN, and 7 to 8% in HSE06 and DD-PBE0, while HISS's scattered by 12%. For 24 of bare vacancies, the root mean square difference was 5% in HSE06 and DD-PBE0, 10% in r²SCAN and 14% in HISS. ", "lab_check": "We found no measured barrier or rate that is known to be this defect's, so these values are unchecked. Models of films' anneals and transistors' drift that were built on like calculations have missed their tests against measurements.", "cell": {"atoms": "In28 Ga14 Zn28 O91", "side_Å": 12.74, "film's_density_g/cm³": 6.03}, "site": "cell 1, site 81 (InGaZn2), an O that was chosen at random, apart from its cell's others", "charges": [{"charge": "+2", "start": {"vacant_O_site_in_the_perfect_film,_which_isn't_the_chosen_one": {"its_metals_(and_how_many_O_each_has)": "Ga at 1.90 Å (5 O), Zn at 1.97 Å (5 O), Zn at 1.98 Å (4 O), Zn at 2.08 Å (4 O)", "Bader_charge_e": -1.3, "electron's_potential_energy_over_the_mean_at_O_eV": 0.36}}, "search": "20 relaxations at neighbouring places, 68 NEBs and 61 saddles, after pooling with another search in this cell", "hops": [{"hop": "the vacancy moves", "saddles_on_the_way": 2, "film's_change": {"furthest_move": "O by 2.08 Å", "move_over_0.5_Å": "4 O, 2 Zn and 1 In", "bonds_broken": "3 In–O and 2 Zn–O", "bonds_made": "2 In–O, 1 Ga–O and 3 Zn–O"}, "saddle": {"its_unstable_mode_moves_most": "O", "moving_O's_metals": "Zn at 1.93 Å (4 O), Zn at 1.95 Å (4 O), Zn at 2.10 Å (4 O)", "atoms_within_3.5_Å_of_the_moving_O_xyz": "O 0.00 0.00 0.00; Zn 1.32 0.06 -1.40; Zn -1.34 1.40 0.16; Zn -0.90 -1.64 -0.94; Ga 0.93 -0.19 2.37; O -2.69 -0.09 0.68; O 0.20 -1.36 -2.51; O 2.45 1.50 -0.60; Zn -1.89 -1.58 1.59; Zn 1.27 2.59 0.57; O -0.10 -1.71 2.49; O 0.83 1.66 2.45; O 1.68 -2.63 -0.09; O -0.57 3.21 0.59; O -1.23 -3.06 0.32; O 2.74 -0.46 1.92", "imaginary_wavenumber_cm⁻¹": 61}, "end": {"metals_about_the_emptied_site": "InZn3"}, "end_over_the_start_eV": {"r²SCAN": 0.34, "HSE06": 0.28, "DD-PBE0": 0.28, "HISS": 0.25, "HSE06, relaxed": 0.27}, "barrier_eV": {"r²SCAN": 0.56, "HSE06": 0.58, "DD-PBE0": 0.59, "HISS": 0.62, "HSE06, relaxed": 0.59}, "barrier's_range_across_methods": {"eV": 0.06, "percent_of_their_mean": 10}, "zero-point_change_eV": 0.0, "rates": {"100 °C": {"prefactor_THz": 1.1, "log10_of_the_rate_per_second": {"r²SCAN": 4.5, "HSE06": 4.2, "DD-PBE0": 4.1, "HISS": 3.7, "HSE06, relaxed": 4.1}, "range_in_decades": 0.8}, "250 °C": {"prefactor_THz": 1.1, "log10_of_the_rate_per_second": {"r²SCAN": 6.6, "HSE06": 6.5, "DD-PBE0": 6.4, "HISS": 6.1, "HSE06, relaxed": 6.4}, "range_in_decades": 0.6}, "400 °C": {"prefactor_THz": 1.1, "log10_of_the_rate_per_second": {"r²SCAN": 7.8, "HSE06": 7.7, "DD-PBE0": 7.7, "HISS": 7.4, "HSE06, relaxed": 7.7}, "range_in_decades": 0.5}}}, {"hop": "the vacancy moves", "saddles_on_the_way": 4, "film's_change": {"furthest_move": "O by 2.09 Å", "move_over_0.5_Å": "7 O, 4 Ga, 2 In and 3 Zn", "bonds_broken": "4 In–O, 2 Ga–O and 4 Zn–O", "bonds_made": "4 In–O, 3 Ga–O and 5 Zn–O"}, "saddle": {"its_unstable_mode_moves_most": "O", "moving_O's_metals": "Ga at 1.87 Å (4 O), In at 2.09 Å (5 O), In at 2.62 Å (5 O)", "atoms_within_3.5_Å_of_the_moving_O_xyz": "O 0.00 0.00 0.00; Ga -0.58 1.78 -0.11; In 1.09 -0.91 -1.54; In -2.21 -0.44 1.33; O -1.59 1.56 1.46; Zn 0.00 -2.49 1.07; Zn 2.32 -0.19 1.53; O 0.93 2.73 0.25; O -1.86 -2.29 0.65; O 1.10 -2.80 -0.42; O -0.74 -2.03 -2.21; O -1.66 2.35 -1.55; O 1.82 0.71 -2.62; Zn -0.26 1.16 3.12; O 1.31 -0.03 3.09", "imaginary_wavenumber_cm⁻¹": 72}, "end": {"metals_about_the_emptied_site": "In2GaZn"}, "end_over_the_start_eV": {"r²SCAN": 1.12, "HSE06": 0.95, "DD-PBE0": 0.94, "HISS": 0.83, "HSE06, relaxed": 0.96}, "barrier_eV": {"r²SCAN": 1.3, "HSE06": 1.15, "DD-PBE0": 1.14, "HISS": 1.03, "HSE06, relaxed": 1.15}, "barrier's_range_across_methods": {"eV": 0.28, "percent_of_their_mean": 24}, "zero-point_change_eV": 0.05, "rates": {"100 °C": {"prefactor_THz": 0.15, "log10_of_the_rate_per_second": {"r²SCAN": -6.4, "HSE06": -4.4, "DD-PBE0": -4.2, "HISS": -2.7, "HSE06, relaxed": -4.4}, "range_in_decades": 3.7}, "250 °C": {"prefactor_THz": 0.19, "log10_of_the_rate_per_second": {"r²SCAN": -1.3, "HSE06": 0.2, "DD-PBE0": 0.3, "HISS": 1.4, "HSE06, relaxed": 0.2}, "range_in_decades": 2.7}, "400 °C": {"prefactor_THz": 0.21, "log10_of_the_rate_per_second": {"r²SCAN": 1.6, "HSE06": 2.7, "DD-PBE0": 2.8, "HISS": 3.6, "HSE06, relaxed": 2.7}, "range_in_decades": 2.1}}}], "notes": ["1 of the lowest hops didn't hold at the full cutoff."]}, {"charge": "0", "start": {"vacant_O_site_in_the_perfect_film": {"its_metals_(and_how_many_O_each_has)": "Ga at 1.94 Å (5 O), Zn at 1.98 Å (4 O), Zn at 1.99 Å (4 O), In at 2.22 Å (5 O)", "Bader_charge_e": -1.32, "electron's_potential_energy_over_the_mean_at_O_eV": -0.21}, "trapped_electrons": {"of_the_highest_filled_level": "Zn with 3 O has 16% (and gains 0.44 e), Zn with 3 O has 16% (and gains 0.41 e), Ga with 4 O has 10% (and gains 0.37 e)", "closest_of_those_metals": "Zn–Zn at 2.50 Å, against 2.94 in the perfect film"}}, "search": "14 relaxations at neighbouring places, 12 NEBs and 10 saddles", "ionising": "It can give electrons to the conduction band. In r²SCAN the lowest such way found has its top 0.33 eV over the start. That is only an upper bound, and has no rate, since the band lies well over its true edge at this k-point.", "hops": "None with a converged saddle and its electrons trapped all the way was found within about 3.5 eV, which doesn't show that there is none."}], "note_on_the_runs": "A run of rough relaxations has up to four, with the time of all and the steps of the longest.", "run_times": ["rough r²SCAN relaxations of a search, in our DFT code, 12 runs (160 atoms): 79 to 454 s each on 8 vCPUs (AMD EPYC).", "rough r²SCAN bands, with their saddles and descents, in our DFT code, 80 runs (160 atoms): 68 to 2,143 s each on 8 vCPUs (AMD EPYC, AMD EPYC 9755, Intel Xeon).", "a rough r²SCAN saddle and its descents, in our DFT code, 5 runs (160 atoms): 204 to 738 s each on 4 vCPUs (AMD EPYC 9755, Intel Xeon).", "r²SCAN saddle search and single point, in our DFT code, 3 runs (160 atoms): 326 to 412 s each on 8 vCPUs (AMD EPYC, AMD EPYC 9755, Intel Xeon).", "single points in HSE06, DD-PBE0, HISS, with the search for lower states, in our DFT code, 5 runs (160 atoms): 37 to 52 s each on one H100.", "HSE06 saddle search and single point, in our DFT code, 2 runs (160 atoms): 28 to 29 s each on one H100.", "r²SCAN relaxation and single point, in our DFT code, 3 runs (160 atoms): 320 to 638 s each on 8 vCPUs (AMD EPYC 9755).", "HSE06 relaxation and single point, in our DFT code, 3 runs (160 atoms): 22 s each on one H100.", "the whole cell's rough r²SCAN force constants, by finite differences, in our DFT code, 4 runs (160 atoms): 159 to 211 s each on one H100."]}